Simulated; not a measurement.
{"reaction": "In(CH3)3 + CH3C(O)OH → In(CH3C(O)O)(CH3)2 + CH4", "what": "Protolysis in the gas: the CH3C(O)O of CH3C(O)OH takes the place of CH3 on In, and that leaves with its H.", "abbreviations": {"CH3C(O)O": "acetate"}, "about": "One reaction of two uncharged molecules in the gas. The first is a precursor for atomic layer or chemical vapour deposition, a fragment of one or the product of its earlier exchanges, and the other a co-reactant, etchant, by-product or radical that it may meet. Such reactions run where doses overlap, and are only analogues of those on a surface. The reaction was listed by rule, so the same pair may react faster in another way, and its molecules may never have been made. Each is taken as a monomer, though some, such as BH3 and many of Al's, dimerise. Formulas show which atoms are joined, and no multiple bonds.", "method": {"program": "PySCF 2.15.1, in Gaussian basis sets with density fitting. Elements beyond Kr have scalar-relativistic core potentials, and lighter ones no relativity.", "search": "The learned potential OrbMol-v2 searched each molecule's shapes, conformers and spins. It sought the path from random guesses with the bonds half made, and by drawing the free molecules together, and followed each saddle down on both sides. Isomers of one complex are taken to interconvert freely.", "structures": "The lowest few forms of each molecule and the lowest path's saddles were relaxed in ωB97X-D3(BJ), in def2-TZVP with def2-SVP on C and H. So were that path's intermediates, and the reactants' complex and the deepest one where the potential binds them by over 34 kJ/mol, in one whole spin. That functional also gave the harmonic vibrations (by finite differences), the dipoles, the Mayer bond orders and the Hirshfeld charges, whose free atoms are spherical, spin-restricted Hartree–Fock ones.", "energies": "Single points on those structures in def2-TZVPD, with no counterpoise correction. ωB97M-V is the main method, and each molecule has the spin that is lowest in it. Open shells are unrestricted, and so is a singlet saddle, pair's complex or molecule with a partly filled d shell, where ωB97X-D3(BJ) finds that lower. Those states were tested for stability only in that functional, from which the others start. The d⁰ molecules of Cr, Ru and Os were tested too, unless a doubt says otherwise, but are taken as open shells only where all four functionals prefer that by 8 kJ/mol or more, since exact exchange favours it. Other singlet molecules are restricted and untested. r²SCAN has no exact exchange, and usually puts barriers too low. Spin–orbit coupling is left out, but for the levels of free O, OH and halogen atoms, which are from separate first-order PBE0 runs in our DFT code.", "CCSD(T)": "On restricted Hartree–Fock orbitals with a frozen core, in def2-TZVPP, plus MP2's change on going to def2-QZVPP. It isn't extrapolated to a complete basis. Transition metals' outer s and p shells, and the d shells of Ga to Br and In to I, are correlated in these valence bases with no counterpoise correction, which overbinds their saddles and complexes (by up to 26 kJ/mol, or 39%, in a few tests in MP2).", "thermal_terms": "Ideal gases at 1 bar, of rigid rotors with unscaled harmonic vibrations, each in one conformer. The entropy of modes under about 100 cm⁻¹ is damped by Grimme's formula. All the methods share these terms.", "rates": "Transition-state theory from the free reactants over each saddle, with Eckart's tunnelling. That is in series with their meeting, as hard spheres 5 Å across, and with the products' parting, by detailed balance with such a meeting (or for a single product, with its falling apart at kT/h). They're forward rates, in the limit of high pressure, with any complex in a steady state. An error of 10 kJ/mol changes one eightfold at 300 °C. The shared entropies' error can be tenfold too, and isn't in the spread."}, "known_errors": ["Against measurements on small molecules, ωB97M-V missed three of our five marks. Its reaction enthalpies are off by 7 kJ/mol on average (8%) in 27 cases with no transition metal, which passed, and by 20 (24%) in 14 with one, which missed. Its 16 rates of abstraction are off threefold on average, which passed. Its 12 other rates are off twentyfold, and their changes between like cases by 106%, which missed. The worst are its only two of transition metals: Ti(NMe2)4 with NH3 is ten million times too slow, for no known reason, and Fe(CO)4 with H2, which changes spin, 20,000 times too fast. Its 20 activation energies are off by 7 kJ/mol (42%), which missed. In that order CCSD(T), which lacks that Ti case, is off by 6%, 16%, elevenfold, eightfold and 21%. Four more cases have no calculated rate. Nearly all the rates are of silanes and germanes, and none is of Mo, W, Ru, Rh or Ir, nor of an exchange between centres, a silylation, an addition to an oxo or a transfer of O.", "In 47 random cases with a rate, most of them small, a separate search from other random starts gave one over ten times higher in 1 (2%), by 300,000 times, and over ten times lower in 2.", "DFT refines only the potential's lowest saddle for a stage, unless that fails. "], "molecules": {"In(CH3)3": {"spin": "singlet", "reacting_bonds": ["In–C 2.15 Å, order 1.03"], "charges_e": ["In +0.60"], "dipole_D": 0.01, "symmetry_number": 6}, "CH3C(O)OH": {"spin": "singlet", "reacting_bonds": ["H–O 0.97 Å, order 0.95"], "dipole_D": 1.77, "symmetry_number": 1}, "In(CH3C(O)O)(CH3)2": {"spin": "singlet", "reacting_bonds": ["In–O 2.24 Å, order 0.41; summed over that group's 2 donor atoms, 0.83"], "charges_e": ["In +0.64"], "dipole_D": 0.48, "symmetry_number": 2}, "CH4": {"spin": "singlet", "reacting_bonds": ["H–C 1.10 Å, order 1.00"], "dipole_D": 0.0, "symmetry_number": 12}}, "reaction_enthalpy_at_298_K_kJ_mol": {"ωB97M-V": -161.1, "PW6B95-D3(BJ)": -164.1, "PBE0-D3(BJ)": -155.5, "r²SCAN-D4": -170.9, "CCSD(T)": -167.2, "range": "15.4 kJ/mol, 9% of their mean size", "signs": "agree"}, "of_which_zero_point_kJ_mol": 0.0, "reaction_entropy_at_298_K_J_mol_K": -43.4, "ωB97M-V_reaction_free_energy_at_1_bar_kJ_mol": {"100 °C": -144.8, "200 °C": -140.3, "300 °C": -135.7, "400 °C": -131.0}, "paths": [{"whole_spin": "singlet", "tries": 128, "path": "The lowest found. A lower one may exist.", "stages": [{"saddle_between": "the reactants' complex and the products' complex, by descents on the potential, whose saddle is like this one", "imaginary_mode_cm-1": "1156i", "enthalpy_over_the_free_reactants_at_298_K_kJ_mol": {"ωB97M-V": -29.3, "PW6B95-D3(BJ)": -24.2, "PBE0-D3(BJ)": -35.7, "r²SCAN-D4": -49.8, "CCSD(T)": -33.9, "range": "25.6 kJ/mol, 74% of their mean size", "signs": "agree"}, "of_which_zero_point_kJ_mol": -5.1, "entropy_at_298_K_J_mol_K": -181.1, "parting": ["In–C 2.35 Å, order 0.56", "H–O 1.20 Å, order 0.50"], "forming": ["In–O 2.22 Å, order 0.39; summed over that group's 2 donor atoms, 0.41", "H–C 1.46 Å, order 0.45"], "charge_on_the_first_reactants_atoms_e": 0.07, "structure_Å": "In 0.00 0.00 0.00; C 1.16 1.46 1.43; H 1.50 1.90 0.47; H 0.45 2.18 1.88; H 2.08 1.47 2.04; C -1.74 1.12 -0.52; H -1.47 2.04 -1.06; H -2.28 1.40 0.40; H -2.42 0.53 -1.15; C 1.44 -1.22 -1.00; H 0.95 -2.02 -1.58; H 2.06 -0.63 -1.68; H 2.10 -1.69 -0.25; C -0.49 -2.50 3.65; H -1.12 -2.00 4.40; H 0.41 -2.88 4.17; H -1.06 -3.32 3.19; C -0.10 -1.48 2.61; O -0.75 -1.41 1.54; O 0.88 -0.70 2.90; H 0.97 0.18 2.09"}], "lowest_complexes_found": [{"what": "the reactants' complex", "enthalpy_over_the_free_reactants_at_298_K_kJ_mol": {"ωB97M-V": -54.7, "PW6B95-D3(BJ)": -47.4, "PBE0-D3(BJ)": -51.9, "r²SCAN-D4": -57.7, "range": "10.3 kJ/mol, 19% of their mean size", "signs": "agree"}, "entropy_at_298_K_J_mol_K": -161.4, "parting": ["In–C 2.20 Å, order 0.90", "H–O 0.98 Å, order 0.91"], "forming": ["In–O 2.39 Å, order 0.20", "H–C 2.04 Å, order 0.10"], "charge_on_the_first_reactants_atoms_e": -0.14}]}], "rates": {"°C": [100, 200, 300, 400], "log10_rate_constant_cm3_per_molecule_and_s": {"ωB97M-V": [-11.8, -12.5, -12.9, -13.2], "PW6B95-D3(BJ)": [-12.5, -13.1, -13.4, -13.6], "PBE0-D3(BJ)": [-10.9, -11.8, -12.3, -12.7], "r²SCAN-D4": [-9.6, -10.3, -11.1, -11.6], "CCSD(T)": [-11.2, -12.0, -12.5, -12.8], "range": [2.9, 2.8, 2.3, 2.0]}, "ωB97M-V_log10_chance_per_collision": [-2.3, -3.1, -3.5, -3.8], "ωB97M-V_limited_at_300_°C_by": "a saddle", "ωB97M-V_tunnelling_factor_at_the_highest_saddle": [1.0, 1.0, 1.0, 1.0]}, "doubts": ["Some of these results are doubtful; see the notes after them."], "notes_on_the_results": {"doubts": ["Its highest saddle lies below the free reactants in electronic energy, where transition-state theory overstates the rate. No barrier was sought on the way into the complex before it."]}, "run_times": ["search over shapes, conformers and spins, with the learned potential OrbMol-v2, 4 runs (5 to 16 atoms): 9 to 41 s each on 4 vCPUs (AMD EPYC, Intel Xeon).", "ωB97X-D3(BJ) relaxations and vibrations, and single points in four functionals, in PySCF, 3 runs (5 to 13 atoms): 15 to 356 s each on 4 vCPUs (AMD EPYC).", "ωB97X-D3(BJ) relaxations and vibrations, and single points in four functionals, in PySCF (16 atoms): 947 s on 8 vCPUs (AMD EPYC).", "search for a reaction's path, with the learned potential OrbMol-v2, 2 runs (21 atoms): 412 to 664 s each on 16 vCPUs (AMD EPYC, Intel Xeon).", "ωB97X-D3(BJ) saddle search and vibrations, and single points in four functionals, in PySCF (21 atoms): 1,347 s on 8 vCPUs (AMD EPYC).", "ωB97X-D3(BJ) relaxation of a complex, its vibrations, and single points in four functionals, in PySCF (21 atoms): 1,998 s on 8 vCPUs (AMD EPYC).", "CCSD(T) in a triple-zeta basis, and MP2 in that and a quadruple-zeta one, in PySCF (21 atoms): 4,709 s on 32 vCPUs (Intel Xeon).", "CCSD(T) in a triple-zeta basis, and MP2 in that and a quadruple-zeta one, in PySCF, 2 runs (8 to 13 atoms): 94 to 517 s each on 8 vCPUs (AMD EPYC).", "CCSD(T) in a triple-zeta basis, and MP2 in that and a quadruple-zeta one, in PySCF (16 atoms): 2,102 s on 16 vCPUs (AMD EPYC).", "CCSD(T) in a triple-zeta basis, and MP2 in that and a quadruple-zeta one, in PySCF (5 atoms): 7 s on 4 vCPUs (AMD EPYC)."]}